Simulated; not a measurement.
{"material": "amorphous Si₃₆Ta₂₉Al₂₇Ti₈ oxide", "family": "silicate, aluminate and oxynitride glasses", "design": {"Al": 27, "Mg": 0, "Sr": 0, "La": 0, "Y": 0, "Sc": 0, "Ta": 29, "Ti": 8, "nitrogen": 0}, "nominal_atomic_percent": {"Si": 11.96, "Ta": 9.63, "Al": 8.97, "Ti": 2.66, "O": 66.78}, "method": "One small cell of this glass, which a learned potential quenched from the melt. r²SCAN in the DFT code relaxed the atoms without spin, in a cell whose volume the potential had set, and HSE06 was run on the result. A gap lies between a cell's highest filled and lowest empty levels at Γ, so tail and defect states count. The formation energy is from the elements' crystals and O₂ and N₂ molecules, with no correction. The quench is many orders of magnitude faster than any real melt's, and the glass has no hydrogen or pores, so a deposited film may be denser or lighter. This composition may crystallise or unmix when it is really melted.", "check_against_measurements": "None of these values has been checked against measurements.", "atoms_in_the_cell": {"Al": 7, "O": 52, "Si": 10, "Ta": 7, "Ti": 2}, "shows_crystalline_order": false, "formation_energy_ev_per_atom": -2.994, "r2scan_gap_ev": 3.251, "hse06_gap_ev": 4.551, "relaxation": {"converged": true, "steps": 11, "energy_change_ev": -0.219, "largest_force_left_ev_per_angstrom": 0.021}, "structure_from_the_learned_potential": {"cubic_cell_side_angstrom": 10.52, "positions_angstrom": {"Al": [[0.47, 10.484, 6.094], [0.302, 8.313, 3.691], [0.416, 0.259, 8.957], [8.117, 1.868, 9.762], [8.441, 9.247, 7.648], [2.815, 5.275, 7.664], [7.556, 2.059, 6.391]], "O": [[7.175, 9.939, 8.575], [3.116, 3.04, 5.207], [5.949, 2.146, 5.733], [9.35, 5.832, 5.98], [1.216, 4.81, 1.035], [1.798, 1.061, 8.355], [0.637, 4.111, 5.305], [4.06, 8.248, 5.3], [5.964, 1.59, 2.893], [2.688, 2.792, 10.052], [6.436, 5.702, 10.331], [3.065, 9.173, 1.3], [6.829, 1.059, 0.148], [8.652, 3.282, 5.847], [1.046, 1.984, 1.579], [2.222, 5.874, 9.241], [8.026, 8.52, 6.01], [5.648, 4.106, 4.009], [10.095, 9.996, 7.622], [10.065, 9.608, 4.779], [9.111, 4.749, 3.643], [0.851, 1.632, 5.855], [1.791, 7.504, 4.077], [0.911, 9.895, 10.404], [4.24, 6.193, 4.0], [5.741, 9.387, 1.508], [2.671, 6.135, 6.203], [8.368, 7.606, 8.29], [8.397, 3.457, 10.39], [8.622, 5.95, 1.315], [2.001, 9.718, 6.212], [6.937, 6.28, 3.291], [7.538, 9.788, 3.592], [8.242, 0.491, 5.92], [8.81, 0.805, 1.93], [4.908, 10.201, 7.197], [6.321, 6.083, 5.785], [3.539, 2.765, 2.634], [4.504, 7.702, 10.289], [2.182, 3.499, 7.491], [0.611, 9.427, 2.261], [4.032, 0.581, 4.47], [9.429, 7.358, 3.376], [7.255, 1.944, 8.183], [9.731, 1.121, 9.921], [4.467, 5.201, 8.285], [4.518, 10.324, 9.939], [4.373, 2.044, 8.284], [1.182, 7.362, 0.63], [10.161, 5.745, 9.616], [7.768, 5.103, 8.168], [3.893, 4.776, 0.826]], "Si": [[5.765, 5.686, 4.264], [8.378, 9.732, 4.942], [3.103, 6.987, 4.895], [1.664, 2.998, 5.863], [1.049, 5.933, 10.379], [8.531, 6.115, 2.923], [4.489, 9.149, 0.516], [2.812, 2.27, 8.542], [1.523, 8.869, 1.007], [9.558, 4.404, 5.171]], "Ta": [[6.906, 0.334, 2.023], [7.849, 6.45, 6.885], [4.63, 5.833, 10.027], [2.478, 3.385, 1.285], [8.34, 5.241, 10.075], [5.678, 0.583, 8.64], [4.75, 2.419, 4.321]], "Ti": [[3.723, 9.919, 5.8], [10.443, 0.668, 1.217]]}}, "structure_relaxed_by_dft": {"cubic_cell_side_angstrom": 10.52, "positions_angstrom": {"Al": [[0.468, 10.479, 6.121], [0.284, 8.302, 3.692], [0.404, 0.264, 8.989], [8.104, 1.898, 9.753], [8.443, 9.179, 7.709], [2.853, 5.269, 7.665], [7.549, 2.079, 6.375]], "O": [[7.207, 9.946, 8.617], [3.1, 3.002, 5.219], [5.942, 2.077, 5.693], [9.349, 5.854, 5.949], [1.263, 4.905, 1.084], [1.778, 1.045, 8.339], [0.64, 4.125, 5.284], [4.059, 8.231, 5.29], [5.963, 1.58, 2.884], [2.602, 2.764, 10.055], [6.466, 5.74, 10.297], [3.086, 9.246, 1.32], [6.892, 1.083, 0.22], [8.637, 3.316, 5.84], [0.968, 2.073, 1.632], [2.27, 5.848, 9.255], [8.023, 8.527, 6.054], [5.589, 4.092, 4.062], [10.096, 9.966, 7.667], [10.07, 9.581, 4.806], [9.118, 4.751, 3.624], [0.796, 1.643, 5.885], [1.764, 7.483, 4.091], [0.927, 9.969, 10.453], [4.213, 6.195, 3.958], [5.746, 9.407, 1.522], [2.69, 6.111, 6.196], [8.345, 7.529, 8.328], [8.429, 3.521, 10.31], [8.615, 5.908, 1.288], [2.0, 9.714, 6.203], [6.919, 6.255, 3.263], [7.556, 9.816, 3.62], [8.292, 0.526, 5.929], [8.853, 0.815, 1.982], [4.981, 10.195, 7.136], [6.31, 6.091, 5.756], [3.502, 2.776, 2.612], [4.464, 7.675, 10.349], [2.17, 3.498, 7.492], [0.624, 9.423, 2.277], [3.987, 0.561, 4.469], [9.401, 7.366, 3.333], [7.248, 1.942, 8.173], [9.72, 1.141, 9.945], [4.498, 5.203, 8.288], [4.56, 10.265, 9.898], [4.347, 2.018, 8.307], [1.239, 7.429, 0.561], [10.198, 5.778, 9.633], [7.772, 5.043, 8.101], [3.921, 4.705, 0.776]], "Si": [[5.739, 5.679, 4.243], [8.38, 9.739, 4.985], [3.094, 6.978, 4.884], [1.638, 2.993, 5.867], [1.093, 5.972, 10.377], [8.512, 6.099, 2.895], [4.499, 9.137, 0.528], [2.789, 2.259, 8.539], [1.547, 8.918, 1.02], [9.559, 4.412, 5.146]], "Ta": [[6.915, 0.322, 2.041], [7.835, 6.403, 6.862], [4.654, 5.817, 10.03], [2.451, 3.408, 1.275], [8.36, 5.3, 10.013], [5.68, 0.54, 8.583], [4.717, 2.375, 4.307]], "Ti": [[3.714, 9.892, 5.782], [10.441, 0.71, 1.259]]}}, "run_times": ["a learned potential's quench at 7 K/ps in LAMMPS, 4 melts to a run, 4 runs (397 to 400 atoms): 3,575 to 4,435 s each on 4 vCPUs (AMD EPYC).", "a learned potential's quench of 6 small cells in LAMMPS (78 atoms): 189 s on 4 vCPUs (AMD EPYC).", "r²SCAN relaxation, 6 runs (78 to 81 atoms): 28 to 160 s each on 16 vCPUs (AMD EPYC, Intel Xeon).", "r²SCAN single point, 6 runs (78 to 81 atoms): 9 to 13 s each on 16 vCPUs (AMD EPYC, Intel Xeon).", "HSE06 single point, 6 runs (78 to 81 atoms): 19 to 38 s each on 16 vCPUs (AMD EPYC, Intel Xeon)."]}